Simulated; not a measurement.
{"material": "Fddd TiGe₂(010) on P-3m1 Ag₂BaS₂(0001)", "family": "metals on semiconductors and insulators", "design": {"substrate": "Ag2BaS2", "film": "TiGe2", "fit": 1}, "method": "One abrupt interface between two stoichiometric slabs in vacuum, at 0 K, with the film strained to the substrate. Indices are on the axes of each space group's standard setting. Each crystal was relaxed beforehand in r²SCAN+rVV10 in VASP. The learned potential PET-MAD ranked its faces and endings, and with D3 chose the arrangement, and but for magnetic metals and some other magnets set the film's thinning and inner displacements and each slab's far face, which DFT holds as they are. r²SCAN+rVV10 in our DFT code (PAW, 480 eV, dipole correction) relaxed up to 6 Å on each side of the interface, and the same atoms of each slab alone, for up to three pairs of endings. The values are those of the pair with the highest work of separation less the cost of its two cuts, which is the potential's less what the bare slabs gain in DFT. Band edges are those of the unstrained bulk crystals in HSE06, plus any spin–orbit shift from r²SCAN in VASP, lined up by the atoms' potentials in each slab's middle, and followed to the interface along any field there.", "check_against_measurements": {"summary": "The barriers were compared with published measurements on 249 pairs, whatever face was measured and with a pair's two barriers related by its measured gap, and were 0.45 eV off for electrons and 0.53 for holes (root mean square), with the largest misses on wide gaps. Their differences between two substrates under one metal beat predicting none, though for electrons only narrowly without the gaps of over 5 eV, but those between two metals on one substrate didn't: they were 0.44 eV off against 0.38, though 70% of those measured at 0.2 eV or more had the right sign. The works were compared with those of 62 pairs, mostly from liquid drops on ceramics or glass and then raised by 28% (the median by which the solid metals' calculated surface energies exceed their liquids' measured surface tensions), and were 0.76 J/m² too high on average, most of all on nitrides, SiC and diamond, and their differences were worse than predicting none (1.04 against 0.54 J/m²). The dipole is unchecked. Where two metals' barriers were calculated to differ by 0.65 eV or more, the measured difference was typically a third of that, so a ranking of metals is the calculation's, and may not hold in real contacts. The 25 electron barriers that were calculated at 0.6 eV or less, with 1.5 eV or more for holes, were 0.5 eV too low on average. About a fifth of the library was added after this comparison: most of its magnets, ordered alloys and semimetals, every crystal of over 24 atoms, and those with Pr, Nd or a noble gas. Eleven electron barriers with those metals, seven of them Cr's, were then 0.77 eV off, or 0.43 without Cr on BN, which was 2.2 eV too low. Three more were stopped unfinished.", "properties": {"electron barrier": {"bar": "missed, with an error in a change of substrate of 0.63 eV, against a bar of 0.40 and 1.31 for predicting no change", "least_change_taken_as_resolved": "0.65 eV"}, "hole barrier": {"bar": "missed, with an error in a change of substrate of 0.80 eV, against a bar of 0.40 and 1.71 for predicting no change", "least_change_taken_as_resolved": "0.8 eV"}}, "failed": {"a barrier's change between two metals on one substrate": "an error of 0.44 eV, against a bar of 0.40 and 0.38 for predicting no change", "work of separation": "an error in a change of 1.04 J/m², against a bar of 0.45 and 0.54 for predicting no change"}}, "known_limit": "Against measurements of liquid metals on crystals with a gap, this method's works of separation did worse than predicting no change. They are those of ideal, clean faces, and can be many times the measured ones, above all on diamond, SiC and nitrides.", "warnings": ["Nothing tests how far the two crystals would react in time, or whether this interface could be grown. Other faces, endings or oxygen contents can give very different values."], "substrate": {"formula": "Ag2BaS2", "space_group": "P-3m1", "lattice_lengths_A": [4.353, 4.353, 7.203], "face": "(0001)", "cells_in_the_ending": 1, "outer_planes_before_relaxing": "Ag, S at 0.9 Å, Ba at 2.7 Å", "on_the_relaxed_bare_face": "each element's outermost atom lies at a depth of 0.0 Å for Ag, 0.5 Å for S and 2.4 Å for Ba", "hse06_gap_eV": 1.99, "r2scan_rvv10_gap_without_spin_orbit_coupling_eV": 1.36, "spin_orbit_coupling_included": true, "bare_ionisation_energy_eV": 5.6, "bare_electron_affinity_eV": 3.61}, "film": {"formula": "TiGe2", "space_group": "Fddd", "lattice_lengths_A": [5.016, 8.589, 8.74], "face": "(010)", "cells_in_the_ending": 1, "outer_planes_before_relaxing": "Ge, Ti at 0.7 Å, Ge at 1.4 Å, Ge at 2.1 Å", "on_the_relaxed_bare_face": "each element's outermost atom lies at a depth of 0.0 Å for Ge and 0.7 Å for Ti", "note": "The lattice lengths are the unstrained crystal's, and the bare levels the strained film's.", "bare_work_function_eV": 4.64}, "fit": "3 cells of TiGe₂(010) on 4 of Ag₂BaS₂(0001), with [301] along [11-20], in 65.6 Å² and 134 atoms; the film is strained by +0.2% and −0.4% in the plane and +0.4% along its normal", "values": {"electron_barrier_eV": 0.58, "hole_barrier_eV": 1.4, "work_of_separation_J_per_m2": 1.01, "shortest_distance_across_A": 2.5, "interface_dipole_eV": 0.45}, "standard_errors": {}, "definitions": {"electron_barrier_eV": "The substrate's conduction edge less the Fermi level.", "hole_barrier_eV": "The Fermi level less the substrate's valence edge.", "work_of_separation_J_per_m2": "The energy to part the interface into two relaxed slabs, with the film still strained.", "shortest_distance_across_A": "The shortest distance between an atom of the substrate and one of the film.", "interface_dipole_eV": "How far joining raises the film's levels against the substrate's, from where a common vacuum level puts them."}, "search": ["the learned potential PET-MAD, with D3's dispersion, relaxed 32 placings, and has a work of separation of 1.08 J/m² for this one", "Ag₂BaS₂ ends, before relaxing and in one cell of its face, in Ag, S at 0.9 Å, Ba at 2.7 Å", "TiGe₂ ends, before relaxing and in one cell of its face, in Ge, Ti at 0.7 Å, Ge at 1.4 Å, Ge at 2.1 Å"], "other_endings": [], "bonding": "shortest distance across 2.50 Å (Ge–S, the film's atom first); contacts within 1.17 times their covalent radii and 0.7 Å of both atoms' shortest: Ge–S 1.5 per nm² at 2.50 Å, Ti–S 1.5 per nm² at 2.52 Å, Ge–Ag 15.2 per nm² at 2.62–3.01 Å, Ti–Ag 9.1 per nm² at 2.78–3.13 Å", "structure": {"cell_A": [[8.705, 0.0, 0.0], [-4.353, 7.539, 0.0], [0.0, 0.0, 53.76]], "symbols": "Ag S Ba S Ag Ag S Ba S Ag Ag S Ba S Ag Ag S Ba S Ag Ag S Ba S Ag Ag S Ba S Ag Ag S Ba S Ag Ag S Ba S Ag Ag S Ba S Ag Ag S Ba S Ag Ag S Ba S Ag Ag S Ba S Ag Ag S Ba S Ag Ag S Ba S Ag Ag S Ba S Ag Ag S Ba S Ag Ge Ti Ge Ge Ti Ge Ge Ti Ge Ge Ti Ge Ge Ti Ge Ge Ti Ge Ge Ti Ge Ge Ti Ge Ge Ti Ge Ge Ti Ge Ge Ti Ge Ge Ti Ge Ge Ti Ge Ge Ti Ge Ge Ti Ge Ge Ti Ge Ge Ti Ge Ge Ti Ge", "substrate_atoms": 80, "positions_from_the_learned_potential_A": [[2.18, 1.26, 6.68], [0.0, 2.51, 7.15], [0.0, 0.0, 9.08], [2.18, 1.26, 10.93], [0.0, 2.51, 11.81], [2.18, 1.26, 13.59], [0.0, 2.51, 14.46], [0.0, 0.0, 16.3], [2.18, 1.26, 18.14], [0.0, 2.51, 19.01], [2.18, 1.26, 20.79], [0.0, 2.51, 21.66], [0.0, 0.0, 23.5], [2.18, 1.26, 25.35], [0.0, 2.51, 26.22], [2.18, 1.26, 28.0], [-0.02, 2.49, 28.84], [0.06, 0.04, 30.75], [2.28, 1.37, 32.36], [0.77, 2.67, 33.92], [0.0, 5.02, 6.68], [-2.17, 6.28, 7.15], [-2.17, 3.77, 9.08], [0.0, 5.02, 10.93], [-2.18, 6.28, 11.81], [0.0, 5.03, 13.59], [-2.18, 6.28, 14.46], [6.53, 3.77, 16.3], [0.0, 5.03, 18.14], [-2.18, 6.28, 19.01], [0.0, 5.03, 20.79], [-2.18, 6.28, 21.66], [6.53, 3.77, 23.5], [0.0, 5.03, 25.35], [-2.18, 6.28, 26.22], [0.0, 5.03, 28.0], [-2.13, 6.26, 28.95], [6.51, 3.65, 30.71], [-0.18, 4.96, 32.5], [-2.47, 5.79, 33.65], [6.53, 1.26, 6.68], [4.35, 2.51, 7.15], [4.35, 0.0, 9.08], [6.53, 1.26, 10.93], [4.35, 2.51, 11.81], [6.53, 1.26, 13.59], [4.35, 2.51, 14.46], [4.35, 0.0, 16.3], [6.53, 1.26, 18.14], [4.35, 2.51, 19.01], [6.53, 1.26, 20.79], [4.35, 2.51, 21.66], [4.35, 0.0, 23.5], [6.53, 1.26, 25.35], [4.35, 2.51, 26.22], [6.53, 1.26, 28.0], [4.34, 2.48, 28.87], [0.08, 7.53, 30.85], [6.67, 1.31, 33.18], [4.14, 2.5, 33.67], [4.35, 5.02, 6.68], [2.18, 6.28, 7.15], [2.18, 3.77, 9.08], [4.36, 5.02, 10.93], [2.18, 6.28, 11.81], [4.35, 5.03, 13.59], [2.18, 6.28, 14.46], [2.18, 3.77, 16.3], [4.35, 5.03, 18.14], [2.18, 6.28, 19.01], [4.35, 5.03, 20.79], [2.18, 6.28, 21.66], [2.18, 3.77, 23.5], [4.35, 5.03, 25.35], [2.18, 6.28, 26.22], [4.35, 5.03, 28.0], [2.2, 6.34, 28.87], [2.11, 3.81, 30.61], [4.29, 4.94, 32.29], [3.19, 6.46, 33.94], [-1.27, 6.48, 47.08], [5.27, 2.72, 46.36], [5.25, 0.21, 45.87], [3.08, 1.48, 45.25], [-1.27, 6.5, 44.31], [5.26, 2.73, 43.63], [5.26, 0.22, 42.98], [3.08, 1.47, 42.27], [-1.27, 6.5, 41.54], [5.26, 2.73, 40.8], [5.25, 0.22, 40.07], [3.09, 1.49, 39.42], [-1.24, 6.51, 38.71], [5.2, 2.69, 38.02], [5.29, 5.24, 37.3], [3.2, 1.52, 36.18], [-1.27, 6.45, 36.05], [5.71, 3.63, 35.49], [7.44, 1.45, 47.08], [0.91, 5.24, 46.36], [0.9, 2.73, 45.87], [-1.27, 3.99, 45.25], [7.43, 1.48, 44.31], [0.91, 5.25, 43.63], [0.91, 2.73, 42.98], [-1.27, 3.99, 42.27], [7.44, 1.47, 41.54], [0.91, 5.24, 40.8], [0.9, 2.74, 40.12], [-1.28, 3.98, 39.39], [7.44, 1.53, 38.53], [0.93, 5.25, 37.98], [5.24, 0.23, 37.13], [-0.44, 3.9, 35.98], [7.37, 1.43, 35.63], [0.85, 5.64, 34.68], [3.08, 3.96, 47.08], [0.91, 0.21, 46.36], [5.25, 5.24, 45.87], [3.08, 6.5, 45.25], [3.08, 3.99, 44.31], [0.91, 0.22, 43.63], [5.26, 5.25, 42.98], [3.08, 6.5, 42.27], [3.08, 3.98, 41.54], [0.91, 0.22, 40.8], [5.25, 5.24, 40.08], [3.07, 6.55, 39.41], [3.1, 4.03, 38.71], [0.89, 0.19, 38.0], [1.13, 2.65, 37.41], [3.09, 6.51, 36.62], [2.95, 4.06, 35.94], [0.98, 0.22, 35.23]], "relaxed_positions_A": [[2.18, 1.26, 6.68], [0.0, 2.51, 7.15], [0.0, 0.0, 9.08], [2.18, 1.26, 10.93], [0.0, 2.51, 11.81], [2.18, 1.26, 13.59], [0.0, 2.51, 14.46], [0.0, 0.0, 16.3], [2.18, 1.26, 18.14], [0.0, 2.51, 19.01], [2.18, 1.26, 20.79], [0.0, 2.51, 21.66], [0.0, 0.0, 23.5], [2.18, 1.26, 25.35], [0.0, 2.51, 26.22], [2.18, 1.26, 28.0], [-0.03, 2.51, 28.82], [0.03, 0.06, 30.74], [2.26, 1.36, 32.37], [0.86, 2.72, 33.99], [0.0, 5.02, 6.68], [-2.17, 6.28, 7.15], [-2.17, 3.77, 9.08], [0.0, 5.02, 10.93], [-2.18, 6.28, 11.81], [0.0, 5.03, 13.59], [-2.18, 6.28, 14.46], [6.53, 3.77, 16.3], [0.0, 5.03, 18.14], [-2.18, 6.28, 19.01], [0.0, 5.03, 20.79], [-2.18, 6.28, 21.66], [6.53, 3.77, 23.5], [0.0, 5.03, 25.35], [-2.18, 6.28, 26.22], [0.0, 5.03, 28.0], [-2.15, 6.28, 28.93], [6.49, 3.69, 30.69], [-0.21, 4.99, 32.49], [-2.46, 5.88, 33.61], [6.53, 1.26, 6.68], [4.35, 2.51, 7.15], [4.35, 0.0, 9.08], [6.53, 1.26, 10.93], [4.35, 2.51, 11.81], [6.53, 1.26, 13.59], [4.35, 2.51, 14.46], [4.35, 0.0, 16.3], [6.53, 1.26, 18.14], [4.35, 2.51, 19.01], [6.53, 1.26, 20.79], [4.35, 2.51, 21.66], [4.35, 0.0, 23.5], [6.53, 1.26, 25.35], [4.35, 2.51, 26.22], [6.53, 1.26, 28.0], [4.33, 2.49, 28.86], [0.06, 7.55, 30.81], [6.69, 1.29, 33.18], [4.17, 2.49, 33.6], [4.35, 5.02, 6.68], [2.18, 6.28, 7.15], [2.18, 3.77, 9.08], [4.36, 5.02, 10.93], [2.18, 6.28, 11.81], [4.35, 5.03, 13.59], [2.18, 6.28, 14.46], [2.18, 3.77, 16.3], [4.35, 5.03, 18.14], [2.18, 6.28, 19.01], [4.35, 5.03, 20.79], [2.18, 6.28, 21.66], [2.18, 3.77, 23.5], [4.35, 5.03, 25.35], [2.18, 6.28, 26.22], [4.35, 5.03, 28.0], [2.19, 6.34, 28.86], [2.09, 3.81, 30.61], [4.28, 4.97, 32.27], [3.19, 6.47, 33.95], [-1.24, 6.46, 47.12], [5.29, 2.71, 46.4], [5.28, 0.2, 45.92], [3.11, 1.46, 45.3], [-1.24, 6.49, 44.35], [5.29, 2.72, 43.68], [5.29, 0.2, 43.03], [3.11, 1.46, 42.31], [-1.24, 6.48, 41.58], [5.29, 2.71, 40.84], [5.28, 0.21, 40.04], [3.1, 1.46, 39.42], [-1.22, 6.48, 38.73], [5.24, 2.66, 38.05], [5.3, 5.23, 37.27], [3.27, 1.52, 36.19], [-1.22, 6.44, 36.04], [5.65, 3.59, 35.46], [7.46, 1.43, 47.12], [0.94, 5.22, 46.4], [0.93, 2.71, 45.92], [-1.24, 3.97, 45.3], [7.46, 1.46, 44.35], [0.93, 5.23, 43.68], [0.93, 2.72, 43.03], [-1.24, 3.97, 42.31], [7.46, 1.46, 41.58], [0.93, 5.23, 40.84], [0.93, 2.72, 40.1], [-1.24, 3.96, 39.39], [7.48, 1.51, 38.58], [0.94, 5.23, 38.01], [5.26, 0.2, 37.16], [-0.54, 3.9, 36.05], [7.36, 1.43, 35.6], [0.85, 5.53, 34.68], [3.11, 3.95, 47.12], [0.94, 0.19, 46.4], [5.28, 5.22, 45.92], [3.11, 6.49, 45.3], [3.11, 3.97, 44.35], [0.93, 0.2, 43.68], [5.29, 5.23, 43.03], [3.11, 6.48, 42.31], [3.11, 3.97, 41.58], [0.93, 0.2, 40.84], [5.29, 5.22, 40.06], [3.11, 6.51, 39.42], [3.12, 3.99, 38.7], [0.92, 0.16, 38.03], [1.14, 2.63, 37.34], [3.1, 6.49, 36.61], [2.99, 4.04, 35.88], [1.0, 0.23, 35.27]], "largest_force_eV_per_A": 0.067}, "run_times": ["structure search with the learned potential PET-MAD and D3 (134 atoms): 146 s on 16 vCPUs (Intel Xeon).", "r²SCAN+rVV10 potentials and edges of a bulk crystal in our DFT code (5 atoms): 6 s on 16 vCPUs (AMD EPYC).", "HSE06 band edges of a bulk crystal in our DFT code (5 atoms): 7 s on 16 vCPUs (AMD EPYC).", "r²SCAN+rVV10 relaxation of a slab in our DFT code, 3 runs (54 to 134 atoms): 38 to 623 s each on 16 vCPUs (Intel Xeon).", "r²SCAN+rVV10 single point of a slab in our DFT code, 3 runs (54 to 134 atoms): 75 to 587 s each on 16 vCPUs (Intel Xeon)."]}